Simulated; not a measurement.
{"series": "Pairs of In on a site of Sn with a defect on a site of O in rutile SnO2, at the charge +1", "what_changes": "the partner", "about": "These values are gathered from the members' own records, and the series may have further members that aren't given here. A pair of members is compared in the methods that have both. The methods disagree on it if two put it in opposite orders, each by more than any stated margin, and it's otherwise too close to tell if one is within that margin. Signs are counted likewise. A percentage is null where the mean size is within the margin. Agreement between methods doesn't show that they're right.", "quantities": [{"quantity": "the relaxation volume with the Fermi level tied to the conduction band's edge, in Å³", "methods_and_checks": ["Plane-wave PAW DFT, from supercells' stresses, with each method on its own lattice. Against measurements, and as a share of their mean size, HSE06 missed the volumes of 12 dopants in Si, Ge, GaAs and diamond by 20% on average, the pressure shifts of 16 levels in Si, Ge, GaAs and InP by 19%, and the traceless dipoles of 6 defects in Si and diamond by 26%, with every clear sign right. Most of those levels' shifts are largely the band's own. No other host was checked, and so no oxide or nitride."], "members": [{"member": "F on a site of O", "HSE06": 14.6, "DD-r²SCAN": 14.1, "HSEsol": 13.8}, {"member": "a vacancy of O", "HSE06": 13.0, "DD-r²SCAN": 12.5, "r²SCAN": 12.4}], "agreement": {"margin": 0.7, "all methods": {"on_each_member's_sign": {"agree": 2, "disagree": 0}, "on_each_pair's_order": {"agree": 1, "disagree": 0}}, "DD-r²SCAN against HSE06": {"on_each_member's_sign": {"agree": 2, "disagree": 0}, "on_each_pair's_order": {"agree": 1, "disagree": 0}, "mean_difference": -0.5, "mean_absolute_difference_as_percent_of_the_mean_size": 3.6, "mean_absolute_difference_in_changes_between_members_as_percent_of_their_mean_size": 0.0}}}]}